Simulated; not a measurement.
{"series": "Mo clusters on bare NiAl(110)", "what_changes": "the number of atoms", "about": "These values are gathered from the members' own records, and the series may have further members that aren't given here. A pair of members is compared in the methods that have both. The methods disagree on it if two put it in opposite orders, each by more than any stated margin, and it's otherwise too close to tell if one is within that margin. Signs are counted likewise. A percentage is null where the mean size is within the margin. Agreement between methods doesn't show that they're right.", "quantities": [{"quantity": "binding of the last atom, against a lone adatom, in eV", "methods_and_checks": ["Slab DFT in our DFT code, on the lowest flat and heaped clusters that a search with learned potentials and DFT found. Each semilocal method relaxed those, and any hybrid's or VASP's values are single points. A positive binding is a gain. One that breaks or much stretches a bond of the slab counts as reacted, and is used only where no other was found, or where most clusters react. A cluster is heaped if an atom sits on top of others, or stands over 1.2 Å above one and clearly further from the slab, so an upright one counts. Any other is called flat, and can be tilted, puckered or even three-dimensional. Either may be a saddle. This method missed our own marks against measurements. In r²SCAN+rVV10, dimers' binding on metals had a median error of 47% (0.09 eV; always guessing the measured median gives 34%), too strong in 6 of 14, with the right sign in 10 of 11 changes over 0.1 eV. Lone atoms' binding, nearly all on metals, had a median error of 26% (0.53 eV; always guessing the measured median gives 15%), too strong in 21 of 26, with the right sign in 48 of 62 changes over 0.1 eV. Whether the flat cluster of six is the lower gave the observed wetting in 50 of 59 pairs, and wrongly said 'wets' in 9 and 'does not wet' in 0, while guessing that metals alone are wetted gets 50. No nitride, silica or passivated face was among these. The search can miss a form's lowest cluster, and the slab, its mesh or a sheet's cell can be too small. A search of twice the effort from another seed, on 25 random pairs whose surface mostly stays intact, ended over 0.1 eV lower for 8 of 129 structures and as much higher for 1 (by at most 1.2 eV, or 11% of that one's binding against free atoms). It found 6 forms that the first hadn't, and missed 3. With a denser mesh (and a metal one layer thicker) or a wider sheet, the binding per atom of 12 clusters of four against free atoms moved by at most 0.09 eV (2%). Heaped less flat moved by at most 0.11 eV (10% of its mean size), but for one case whose new search missed the lowest heap, by 2.0 eV."], "members": [{"member": "2 atoms", "note": "In RPBE its lone adatom is another, from a wider search.", "r²SCAN+rVV10": 1.77, "RPBE": 2.11}, {"member": "3 atoms", "note": "A reacted structure lies 0.5 eV lower in r²SCAN+rVV10. In RPBE its lone adatom is another, from a wider search. Its own record lists doubts.", "r²SCAN+rVV10": 1.76, "RPBE": 1.99}, {"member": "4 atoms", "note": "In RPBE its lone adatom is another, from a wider search. Its own record lists doubts.", "r²SCAN+rVV10": 2.37, "RPBE": 2.41}, {"member": "5 atoms", "note": "In RPBE its lone adatom is another, from a wider search. Its own record lists doubts.", "r²SCAN+rVV10": 0.89, "RPBE": 1.15}, {"member": "6 atoms", "note": "In RPBE its lone adatom is another, from a wider search. Its own record lists doubts.", "r²SCAN+rVV10": 2.35, "RPBE": 2.36}], "agreement": {"margin": 0.05, "RPBE against r²SCAN+rVV10": {"on_each_member's_sign": {"agree": 5, "disagree": 0}, "on_each_pair's_order": {"agree": 8, "disagree": 0, "too_close_to_tell": 2}, "mean_difference": 0.176, "mean_absolute_difference_as_percent_of_the_mean_size": 9.6, "mean_absolute_difference_in_changes_between_members_as_percent_of_their_mean_size": 24.8}}}, {"quantity": "energy per atom over the bulk metal, in eV", "methods_and_checks": ["Slab DFT in our DFT code, on the lowest flat and heaped clusters that a search with learned potentials and DFT found. Each semilocal method relaxed those, and any hybrid's or VASP's values are single points. A positive binding is a gain. One that breaks or much stretches a bond of the slab counts as reacted, and is used only where no other was found, or where most clusters react. A cluster is heaped if an atom sits on top of others, or stands over 1.2 Å above one and clearly further from the slab, so an upright one counts. Any other is called flat, and can be tilted, puckered or even three-dimensional. Either may be a saddle. This method missed our own marks against measurements. In r²SCAN+rVV10, dimers' binding on metals had a median error of 47% (0.09 eV; always guessing the measured median gives 34%), too strong in 6 of 14, with the right sign in 10 of 11 changes over 0.1 eV. Lone atoms' binding, nearly all on metals, had a median error of 26% (0.53 eV; always guessing the measured median gives 15%), too strong in 21 of 26, with the right sign in 48 of 62 changes over 0.1 eV. Whether the flat cluster of six is the lower gave the observed wetting in 50 of 59 pairs, and wrongly said 'wets' in 9 and 'does not wet' in 0, while guessing that metals alone are wetted gets 50. No nitride, silica or passivated face was among these. The search can miss a form's lowest cluster, and the slab, its mesh or a sheet's cell can be too small. A search of twice the effort from another seed, on 25 random pairs whose surface mostly stays intact, ended over 0.1 eV lower for 8 of 129 structures and as much higher for 1 (by at most 1.2 eV, or 11% of that one's binding against free atoms). It found 6 forms that the first hadn't, and missed 3. With a denser mesh (and a metal one layer thicker) or a wider sheet, the binding per atom of 12 clusters of four against free atoms moved by at most 0.09 eV (2%). Heaped less flat moved by at most 0.11 eV (10% of its mean size), but for one case whose new search missed the lowest heap, by 2.0 eV."], "members": [{"member": "2 atoms", "note": "In RPBE its lone adatom is another, from a wider search.", "r²SCAN+rVV10": 2.27, "RPBE": 2.07}, {"member": "3 atoms", "note": "A reacted structure lies 0.5 eV lower in r²SCAN+rVV10. In RPBE its lone adatom is another, from a wider search. Its own record lists doubts.", "r²SCAN+rVV10": 1.98, "RPBE": 1.75}, {"member": "4 atoms", "note": "In RPBE its lone adatom is another, from a wider search. Its own record lists doubts.", "r²SCAN+rVV10": 1.68, "RPBE": 1.49}, {"member": "5 atoms", "note": "In RPBE its lone adatom is another, from a wider search. Its own record lists doubts.", "r²SCAN+rVV10": 1.8, "RPBE": 1.59}, {"member": "6 atoms", "note": "In RPBE its lone adatom is another, from a wider search. Its own record lists doubts.", "r²SCAN+rVV10": 1.63, "RPBE": 1.45}], "agreement": {"margin": 0.04, "RPBE against r²SCAN+rVV10": {"on_each_member's_sign": {"agree": 5, "disagree": 0}, "on_each_pair's_order": {"agree": 9, "disagree": 0, "too_close_to_tell": 1}, "mean_difference": -0.202, "mean_absolute_difference_as_percent_of_the_mean_size": 10.8, "mean_absolute_difference_in_changes_between_members_as_percent_of_their_mean_size": 7.6}}}, {"quantity": "heaped less flat, for the whole cluster (positive if flat is lower), in eV", "methods_and_checks": ["Slab DFT in our DFT code, on the lowest flat and heaped clusters that a search with learned potentials and DFT found. Each semilocal method relaxed those, and any hybrid's or VASP's values are single points. A positive binding is a gain. One that breaks or much stretches a bond of the slab counts as reacted, and is used only where no other was found, or where most clusters react. A cluster is heaped if an atom sits on top of others, or stands over 1.2 Å above one and clearly further from the slab, so an upright one counts. Any other is called flat, and can be tilted, puckered or even three-dimensional. Either may be a saddle. This method missed our own marks against measurements. In r²SCAN+rVV10, dimers' binding on metals had a median error of 47% (0.09 eV; always guessing the measured median gives 34%), too strong in 6 of 14, with the right sign in 10 of 11 changes over 0.1 eV. Lone atoms' binding, nearly all on metals, had a median error of 26% (0.53 eV; always guessing the measured median gives 15%), too strong in 21 of 26, with the right sign in 48 of 62 changes over 0.1 eV. Whether the flat cluster of six is the lower gave the observed wetting in 50 of 59 pairs, and wrongly said 'wets' in 9 and 'does not wet' in 0, while guessing that metals alone are wetted gets 50. No nitride, silica or passivated face was among these. The search can miss a form's lowest cluster, and the slab, its mesh or a sheet's cell can be too small. A search of twice the effort from another seed, on 25 random pairs whose surface mostly stays intact, ended over 0.1 eV lower for 8 of 129 structures and as much higher for 1 (by at most 1.2 eV, or 11% of that one's binding against free atoms). It found 6 forms that the first hadn't, and missed 3. With a denser mesh (and a metal one layer thicker) or a wider sheet, the binding per atom of 12 clusters of four against free atoms moved by at most 0.09 eV (2%). Heaped less flat moved by at most 0.11 eV (10% of its mean size), but for one case whose new search missed the lowest heap, by 2.0 eV."], "members": [{"member": "3 atoms", "note": "A reacted structure lies 0.5 eV lower in r²SCAN+rVV10. In RPBE its lone adatom is another, from a wider search. Its own record lists doubts.", "r²SCAN+rVV10": 1.94, "RPBE": 1.88}, {"member": "4 atoms", "note": "In RPBE its lone adatom is another, from a wider search. Its own record lists doubts.", "r²SCAN+rVV10": 1.77, "RPBE": 1.44}, {"member": "5 atoms", "note": "In RPBE its lone adatom is another, from a wider search. Its own record lists doubts.", "r²SCAN+rVV10": 0.05, "RPBE": -0.1}, {"member": "6 atoms", "note": "In RPBE its lone adatom is another, from a wider search. Its own record lists doubts.", "r²SCAN+rVV10": 0.57, "RPBE": 0.4}], "agreement": {"margin": 0.05, "RPBE against r²SCAN+rVV10": {"on_each_member's_sign": {"agree": 3, "disagree": 0, "too_close_to_tell": 1}, "on_each_pair's_order": {"agree": 6, "disagree": 0}, "mean_difference": -0.178, "mean_absolute_difference_as_percent_of_the_mean_size": 16.4, "mean_absolute_difference_in_changes_between_members_as_percent_of_their_mean_size": 12.1}}}]}